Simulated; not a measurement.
{"title": "Ordered monolayers of R–CH=CH₂ (R = octadecyl) on diamond(111), with one H on each top C atom", "method": "Plane-wave PAW DFT in VASP 6.6.1, at 0 K with no vibrations. rev-vdW-DF2 relaxed the structures, and r²SCAN+rVV10, optB88-vdW and BEEF-vdW are single points on those. The three vdW-DFs use VASP's recommended PAW datasets at 500 eV, and r²SCAN+rVV10 harder ones at 600 eV. The single points have real-space projectors, a dipole correction and on a metal a finer mesh of k-points than the relaxations. Smearing is Gaussian, of 0.15 eV on a metal and otherwise 0.03, and energies are extrapolated to none. At each density, rigid molecules with extended chains were packed from random starts, the learned potential PET-MAD-S with D3 relaxed and varied the best of those, and DFT relaxed the lowest few. The free molecule is the lowest of up to four conformers, with its chain extended.", "known_errors": "This kind of calculation missed our marks against measured monolayers, each of which was compared at its measured density, or else at the one with the lowest energy per molecule. For 33 layers the change of work function was off by 0.5 to 0.6 eV (69 to 87%, by the functional), mostly too negative, which is about as poor as guessing one value. Only 8 of those were measured from a clean face, and there rev-vdW-DF2 was off by 0.4 eV (56%). The tilts of 22 were off by 23° (109%), mostly too large. The thicknesses of 13 were off by 18%, and the densities of 18 by 19%, both mostly too small. The energies are unchecked. A second, harder search of 55 random layers found a packing over 0.1 eV lower for 3 of them, by up to 0.3 eV (16%). It moved their changes of work function, which depend strongly on the packing, by about 0.14 eV (12%) on average, and by up to 1.6 eV. Finer k-points moved 16 layers' energies by at most 0.02 eV (0.3% on average). The layer is a perfect crystal with at most three molecules in its cell, on a flat face. So small a cell can space the heads unevenly, which overstates a layer's crowding. A real layer has disordered chains, domains and pinholes, and may rebuild the face, as thiolates do on Cu, Ag and Au by binding adatoms. The search started from the stated form of the head, with acidic protons free to move, so another form may be lower. No barrier to forming the layer, or to its falling apart, was calculated. The energies leave out the entropy that a gas loses on binding, and any solvent, so they don't by themselves say which density forms. ", "face": {"name": "diamond(111), with one H on each top C atom", "made": "The slab was cut from the bulk crystal, with 3 bilayers and an H-capped back. The lowest bilayer and its H are held. It keeps the lattice constants of r²SCAN+rVV10, and was relaxed again in each layer's own cell."}, "molecule": {"formula": "C₂₀H₄₀", "smiles": "C=CCCCCCCCCCCCCCCCCCC", "R": "octadecyl"}, "equation": "C–H* + R–CH=CH₂ → C–CH₂CH₂R*", "notation": "* marks what is on the face, and a negative energy is downhill from the clean face and the gas. A tilt is from the face's normal, and the thickness runs from the clean face's highest atom to each molecule's highest, both other than H, and is averaged over the cell's molecules. The change of work function is that of the vacuum level over the face, against that under the slab. It leaves out band bending.", "layers": [{"molecules_per_nm²": 5.21, "area_per_molecule_Å²": 19.2, "molecules_in_the_cell": 2, "k_points": "2×4", "energy_of_the_equation_per_molecule_eV": {"rev-vdW-DF2": -1.82, "r²SCAN+rVV10": -1.91, "optB88-vdW": -2.45, "BEEF-vdW": -1.11}, "energy_per_area_in_rev-vdW-DF2_eV_per_nm²": -9.5, "change_of_work_function_eV": {"rev-vdW-DF2": -0.46, "r²SCAN+rVV10": -0.42, "optB88-vdW": -0.44, "BEEF-vdW": -0.43}, "tilt_of_each_tail_degrees": [24, 25], "thickness_Å": 23.9, "gauche_bonds_within_the_cell's_tails": 0, "each_molecule's_bonds_to_the_face_Å": ["C–C 1.58", "C–C 1.59"], "packings_relaxed_with_the_potential": 80, "DFT's_other_packings_above_it_eV_per_molecule": [0.07, 0.08]}, {"molecules_per_nm²": 4.56, "area_per_molecule_Å²": 21.9, "molecules_in_the_cell": 1, "k_points": "4×4", "energy_of_the_equation_per_molecule_eV": {"rev-vdW-DF2": -1.84, "r²SCAN+rVV10": -1.95, "optB88-vdW": -2.47, "BEEF-vdW": -0.99}, "energy_per_area_in_rev-vdW-DF2_eV_per_nm²": -8.4, "change_of_work_function_eV": {"rev-vdW-DF2": -0.45, "r²SCAN+rVV10": -0.4, "optB88-vdW": -0.42, "BEEF-vdW": -0.42}, "tilt_of_each_tail_degrees": [40], "thickness_Å": 20.5, "gauche_bonds_within_the_cell's_tails": 0, "each_molecule's_bonds_to_the_face_Å": ["C–C 1.59"], "packings_relaxed_with_the_potential": 74, "DFT's_other_packings_above_it_eV_per_molecule": [0.05, 0.06]}, {"molecules_per_nm²": 3.65, "area_per_molecule_Å²": 27.4, "molecules_in_the_cell": 1, "k_points": "3×4", "energy_of_the_equation_per_molecule_eV": {"rev-vdW-DF2": -1.69, "r²SCAN+rVV10": -1.75, "optB88-vdW": -2.29, "BEEF-vdW": -1.17}, "energy_per_area_in_rev-vdW-DF2_eV_per_nm²": -6.2, "change_of_work_function_eV": {"rev-vdW-DF2": -0.39, "r²SCAN+rVV10": -0.34, "optB88-vdW": -0.37, "BEEF-vdW": -0.37}, "tilt_of_each_tail_degrees": [48], "thickness_Å": 18.1, "gauche_bonds_within_the_cell's_tails": 0, "each_molecule's_bonds_to_the_face_Å": ["C–C 1.58"], "packings_relaxed_with_the_potential": 80, "DFT's_other_packings_above_it_eV_per_molecule": [0.02, 0.04]}], "between_the_densities": {"molecules_per_nm²_with_the_lowest_energy_per_molecule": {"rev-vdW-DF2": 4.56, "r²SCAN+rVV10": 4.56, "optB88-vdW": 4.56, "BEEF-vdW": 3.65}, "one_density_is_within_0.05_eV_of_the_lowest_in_every_method": false, "energy_of_each_added_molecule_eV": {"from 3.65 to 4.56 per nm²": {"rev-vdW-DF2": -2.4, "r²SCAN+rVV10": -2.8, "optB88-vdW": -3.2, "BEEF-vdW": -0.3}, "from 4.56 to 5.21 per nm²": {"rev-vdW-DF2": -1.7, "r²SCAN+rVV10": -1.6, "optB88-vdW": -2.3, "BEEF-vdW": -2.0}}, "note": "An added molecule's energy is a small difference between two layers, which magnifies their errors several times."}, "structure_of_one_layer": {"molecules_per_nm²": 3.65, "cell_Å": [[-6.288, 2.178, 0.0], [0.0, -4.357, 0.0], [0.0, 0.0, 54.0]], "atoms_Å": ["C -3.77 0.73 2.10 held", "H -3.77 0.73 1.00 held", "C -5.03 0.00 2.61 held", "C -2.51 0.00 4.16", "C -3.77 -0.72 4.66", "C -1.26 -0.72 6.25", "C -2.53 -1.45 6.70", "H -2.60 -1.48 7.79", "C -5.03 -1.45 2.10 held", "H -5.03 -1.45 1.00 held", "C 0.00 0.00 2.61 held", "C -3.77 -2.18 4.16", "C -5.03 1.45 4.67", "C -2.52 -2.91 6.23", "C -3.78 0.72 6.70", "H -3.81 0.72 7.82", "C -1.26 -3.63 2.10 held", "H -1.26 -3.63 1.00 held", "C -2.52 0.00 2.61 held", "C -0.00 0.00 4.16", "C -1.26 -0.72 4.69", "C -5.03 1.45 6.21", "C 0.01 -1.45 6.71", "H 0.07 -1.48 7.81", "C -2.52 -1.45 2.10 held", "H -2.52 -1.45 1.00 held", "C -3.77 -2.18 2.61 held", "C -1.26 -2.18 4.17", "C -2.51 -2.91 4.68", "C -0.00 -2.91 6.24", "C -1.26 -3.61 6.80", "C 0.00 -1.45 2.10 held", "H 0.00 -1.45 1.00 held", "C -1.26 -2.18 2.61 held", "C -5.03 -0.00 4.16", "C -0.01 -2.91 4.68", "C -3.78 -0.72 6.20", "C -5.02 -1.45 6.70", "H -4.96 -1.44 7.81", "C -1.25 -3.74 8.37", "C -1.47 -2.68 9.47", "C -1.20 -3.30 10.86", "C 0.26 -3.66 11.13", "C 0.49 -4.17 12.55", "C 1.93 -4.60 12.82", "C 2.16 -5.09 14.25", "C 3.59 -5.54 14.53", "C 3.81 -6.02 15.96", "C 5.24 -6.48 16.23", "C 5.47 -6.94 17.67", "C 6.90 -7.42 17.94", "C 7.12 -7.86 19.39", "C 8.55 -8.35 19.66", "C 8.77 -8.78 21.11", "C 10.19 -9.27 21.39", "C 10.42 -9.67 22.84", "C 11.83 -10.17 23.13", "C 12.06 -10.56 24.59", "C 13.48 -11.05 24.86", "H -0.28 -4.19 8.62", "H -1.98 -4.51 8.63", "H -2.51 -2.31 9.47", "H -0.82 -1.80 9.37", "H -1.83 -4.20 10.99", "H -1.53 -2.58 11.63", "H 0.61 -4.44 10.42", "H 0.90 -2.77 10.94", "H -0.19 -5.02 12.75", "H 0.21 -3.38 13.27", "H 2.21 -5.41 12.11", "H 2.62 -3.76 12.61", "H 1.46 -5.93 14.47", "H 1.89 -4.28 14.96", "H 3.86 -6.36 13.83", "H 4.29 -4.71 14.30", "H 3.11 -6.84 16.19", "H 3.56 -5.20 16.66", "H 5.95 -5.66 16.00", "H 5.50 -7.31 15.54", "H 4.76 -7.76 17.91", "H 5.22 -6.12 18.37", "H 7.14 -8.25 17.26", "H 7.60 -6.60 17.70", "H 6.88 -7.03 20.07", "H 6.41 -8.67 19.64", "H 8.78 -9.19 18.98", "H 9.26 -7.54 19.40", "H 8.05 -9.58 21.37", "H 8.54 -7.93 21.78", "H 10.91 -8.48 21.11", "H 10.42 -10.13 20.73", "H 9.69 -10.46 23.12", "H 10.19 -8.81 23.50", "H 12.56 -9.38 22.84", "H 12.06 -11.04 22.48", "H 11.33 -11.34 24.88", "H 11.84 -9.68 25.23", "H 13.71 -11.94 24.24", "H 14.22 -10.28 24.62", "H 13.62 -11.33 25.92"]}, "run_times": ["rev-vdW-DF2 relaxation of a molecule in VASP, with the learned potential PET-MAD-S choosing the steps, 2 runs (60 atoms): 548 to 688 s each on 32 vCPUs (AMD EPYC).", "single points of a molecule in VASP, in rev-vdW-DF2, optB88-vdW, BEEF-vdW (60 atoms): 480 s on 32 vCPUs (AMD EPYC).", "single points of a molecule in VASP, in r²SCAN+rVV10 (60 atoms): 526 s on 32 vCPUs (Intel Xeon).", "search over packings with the learned potential PET-MAD-S and D3 (176 atoms): 1,345 s on 32 vCPUs (AMD EPYC).", "rev-vdW-DF2 relaxation in VASP, with the learned potential PET-MAD-S choosing the steps, 11 runs (56 to 176 atoms): 349 to 4,380 s each on 32 vCPUs (AMD EPYC, Intel Xeon).", "single points in VASP, in rev-vdW-DF2, optB88-vdW, BEEF-vdW, 4 runs (56 to 176 atoms): 385 to 1,134 s each on 32 vCPUs (AMD EPYC, Intel Xeon).", "single points in VASP, in r²SCAN+rVV10, 6 runs (32 to 176 atoms): 336 to 1,241 s each on 32 vCPUs (AMD EPYC, Intel Xeon).", "single points in VASP, in rev-vdW-DF2, with spin, 3 runs (92 to 176 atoms): 586 to 1,244 s each on 32 vCPUs (AMD EPYC, Intel Xeon).", "search over packings with the learned potential PET-MAD-S and D3, 2 runs (92 to 100 atoms): 470 to 643 s each on 16 vCPUs (AMD EPYC).", "rev-vdW-DF2 relaxation in VASP, with the learned potential PET-MAD-S choosing the steps, 5 runs (32 to 40 atoms): 287 to 525 s each on 16 vCPUs (AMD EPYC).", "single points in VASP, in rev-vdW-DF2, optB88-vdW, BEEF-vdW, 2 runs (32 to 40 atoms): 357 to 521 s each on 16 vCPUs (AMD EPYC, Intel Xeon)."]}